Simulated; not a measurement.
{"series": "Competing phases: a (hkl) superlattice of rock-salt MgO and ZnO, with 2 and 1 planes of cations in turn, stress-free", "what_changes": "the layers' plane", "about": "These values are gathered from the members' own records, and the series may have further members that aren't given here. A pair of members is compared in the methods that have both. The methods disagree on it if two put it in opposite orders, each by more than any stated margin, and it's otherwise too close to tell if one is within that margin. Signs are counted likewise. A percentage is null where the mean size is within the margin. Agreement between methods doesn't show that they're right.", "quantities": [{"quantity": "its energy over the compounds into which it could split, in meV per formula unit", "methods_and_checks": ["DFT in VASP at 0 K, in small ordered cells, from structures that the learned potential PET-MAD proposed. Each functional has its own relaxations, but for HSE06, which is on the r²SCAN+rVV10 structures. For such cells it has no check against measurements."], "members": [{"member": "(001)", "r²SCAN+rVV10": 46.7, "PBEsol": 63.7, "LDA": 60.9, "HSE06": 83.9}, {"member": "(110)", "r²SCAN+rVV10": 43.8, "PBEsol": 61.0, "LDA": 58.1, "HSE06": 80.7}, {"member": "(111)", "r²SCAN+rVV10": 50.0, "PBEsol": 70.9, "LDA": 68.3, "HSE06": 87.2}], "agreement": {"margin": 1.5, "all methods": {"on_each_member's_sign": {"agree": 3, "disagree": 0}, "on_each_pair's_order": {"agree": 3, "disagree": 0}}, "PBEsol against r²SCAN+rVV10": {"on_each_member's_sign": {"agree": 3, "disagree": 0}, "on_each_pair's_order": {"agree": 3, "disagree": 0}, "mean_difference": 18.4, "mean_absolute_difference_as_percent_of_the_mean_size": 39.2, "mean_absolute_difference_in_changes_between_members_as_percent_of_their_mean_size": 62.9}, "LDA against r²SCAN+rVV10": {"on_each_member's_sign": {"agree": 3, "disagree": 0}, "on_each_pair's_order": {"agree": 3, "disagree": 0}, "mean_difference": 15.6, "mean_absolute_difference_as_percent_of_the_mean_size": 33.3, "mean_absolute_difference_in_changes_between_members_as_percent_of_their_mean_size": 66.1}, "HSE06 against r²SCAN+rVV10": {"on_each_member's_sign": {"agree": 3, "disagree": 0}, "on_each_pair's_order": {"agree": 3, "disagree": 0}, "mean_difference": 37.1, "mean_absolute_difference_as_percent_of_the_mean_size": 79.2, "mean_absolute_difference_in_changes_between_members_as_percent_of_their_mean_size": 4.8}}}]}